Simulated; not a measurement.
{"property": "energy of slip along a plane", "host": "Be", "host_structure": "hcp", "slip": "slip by 1/3[-1 -1 2 3] on (1 1 -2 2)", "series": ["The slip by 1/3[-1 -1 2 3] on (1 1 -2 2) in hcp crystals", "Slip in hcp Be"], "definition": "It's the generalised stacking-fault energy: the excess over the perfect crystal, for each unit of area, as the crystal above a plane slips on that below. Its highest value is the unstable fault energy, and isn't a dislocation's Peierls barrier. On the straight path the atoms and the cell relax only along the normal. On the free path they also relax sideways, at right angles to the vector. No atom relaxes along the vector, and the plane keeps its smallest cell, so a lower route may exist.", "method": "r²SCAN, with plane waves and PAW, in a leaning periodic cell of 46 atoms with no vacuum, and one slip plane in its 22 Å. The learned potential PET-MAD mapped 165 shifts, up to 1.5 Å to either side of the straight path. Its lowest route gave the free path's starts. The plane waves faded out smoothly about a cutoff of 300 eV, with Gaussian smearing of 0.2 eV, and energies are taken to zero width. It was relaxed on 9×8×2 (generalised) k-points, and its energy is on 14×13×2 (generalised). The DFT code's search for lower electronic states ran on each final structure, on the coarser mesh, and included magnetic ones. PBEsol, RPBE and LDA repeated the highest points as single points on r²SCAN's structures, at 300, 300 and 300 eV. The structures were scaled by 0.997 for PBEsol, 1.008 for RPBE and 0.984 for LDA, which brings the pure host to that functional's own volume. There is no spin–orbit coupling, and no vibration or temperature. Neighbours are listed out to 2.70 Å, or to 1.22 times the nearest one's distance if that is more.", "known_errors": "The energy of slip hasn't been checked against measurements. Cells half as long again moved six curves' tops by 0.3% on average. A search on a wider grid, with about four times the points, found no lower unbroken path for any of 20 curves drawn at random.", "geometry_r2SCAN": {"vector_in_the_printed_cells_ang": [0.0, 4.226, 0.0], "its_length_ang": 4.226, "gap_between_the_atomic_planes_ang": 0.955}, "straight_path": {"highest_energy_mJ_per_m2": {"r2SCAN": 2129, "PBEsol": 2028, "RPBE": 1866, "LDA": 2140}, "its_share_of_the_vector": 0.69, "steepest_slope_r2SCAN_GPa": 28.2, "curve_r2SCAN": {"share_of_the_vector": [0.062, 0.125, 0.188, 0.312, 0.375, 0.438, 0.5, 0.562, 0.625, 0.688, 0.75, 0.812, 0.875, 0.938], "energy_mJ_per_m2": [321, 995, 1386, 1449, 1305, 1087, 981, 1097, 1457, 1903, 2129, 2056, 1667, 1008, 311], "restoring_stress_GPa": [22.2, 22.53, 7.84, -2.32, -7.75, -7.13, 9.17, 17.23, 13.63, 2.98, -8.6, -20.3, -27.94, -21.81], "expansion_along_the_normal_ang": [0.03, 0.12, 0.2, 0.24, 0.21, 0.14, 0.1, 0.09, 0.2, 0.13, 0.05], "shortest_distance_across_the_plane_ang": ["Be–Be 2.16", "Be–Be 2.16", "Be–Be 2.18", "Be–Be 2.20", "Be–Be 2.20", "Be–Be 2.11", "Be–Be 1.99", "Be–Be 1.92", "Be–Be 1.90", "Be–Be 1.93", "Be–Be 1.97", "Be–Be 1.99", "Be–Be 2.00", "Be–Be 2.01", "Be–Be 2.08"]}, "at_the_highest_point_r2SCAN": {"on_the_coarser_mesh_mJ_per_m2": 2096, "nearest_inequivalent_atoms": [{"element": "Be", "height_ang": -5.36, "neighbours_ang": "4 Be at 2.211, 1 Be at 2.215, 1 Be at 2.221, 4 Be at 2.260, 1 Be at 2.265, 1 Be at 2.271"}, {"element": "Be", "height_ang": -4.41, "neighbours_ang": "1 Be at 2.186, 4 Be at 2.210, 1 Be at 2.219, 1 Be at 2.237, 3 Be at 2.258, 2 Be at 2.269"}, {"element": "Be", "height_ang": -3.44, "neighbours_ang": "1 Be at 2.192, 2 Be at 2.211, 2 Be at 2.220, 3 Be at 2.241, 3 Be at 2.270, 1 Be at 2.288"}, {"element": "Be", "height_ang": -2.53, "neighbours_ang": "1 Be at 2.115, 1 Be at 2.167, 1 Be at 2.186, 1 Be at 2.192, 2 Be at 2.211, 1 Be at 2.237, 3 Be at 2.243, 2 Be at 2.295"}, {"element": "Be", "height_ang": -1.5, "neighbours_ang": "1 Be at 2.136, 2 Be at 2.188, 2 Be at 2.211, 1 Be at 2.238, 1 Be at 2.246, 1 Be at 2.288, 2 Be at 2.295, 1 Be at 2.357"}, {"element": "Be", "height_ang": -0.73, "neighbours_ang": "1 Be at 1.968, 1 Be at 2.115, 1 Be at 2.136, 1 Be at 2.167, 2 Be at 2.188, 2 Be at 2.211, 1 Be at 2.357"}], "cell_ang": [[3.917, 0.0, 0.0], [0.0, 4.226, 0.0], [-1.959, 1.662, 22.191]], "atoms_ang": ["Be 0.653 0.149 0.478", "Be 1.306 2.261 0.478", "Be 2.612 3.769 1.434", "Be 3.264 1.656 1.434", "Be 0.653 3.164 2.391", "Be 1.306 1.051 2.391", "Be 2.612 2.559 3.346", "Be 3.264 0.446 3.346", "Be 0.653 1.953 4.304", "Be 1.306 4.066 4.304", "Be 2.612 1.348 5.260", "Be 3.264 3.461 5.260", "Be 0.653 0.743 6.209", "Be 1.306 2.856 6.209", "Be 2.612 4.363 7.181", "Be 3.264 2.250 7.181", "Be 0.653 3.758 8.090", "Be 1.306 1.645 8.090", "Be 2.612 3.153 9.122", "Be -0.653 1.040 9.122", "Be 0.653 2.548 9.887", "Be 1.306 4.660 9.887", "Be 2.612 4.848 11.347", "Be -0.653 2.735 11.347", "Be 0.653 4.242 12.113", "Be 1.306 2.129 12.113", "Be 2.612 3.637 13.145", "Be -0.653 1.524 13.145", "Be 0.653 3.032 14.054", "Be 1.306 5.145 14.054", "Be -1.306 2.427 15.026", "Be -0.653 4.539 15.026", "Be 0.653 1.821 15.975", "Be 1.306 3.934 15.975", "Be -1.306 5.442 16.931", "Be -0.653 3.329 16.931", "Be 0.653 4.837 17.889", "Be 1.306 2.724 17.889", "Be -1.306 4.231 18.844", "Be -0.653 2.118 18.844", "Be 0.653 3.626 19.801", "Be 1.306 1.513 19.801", "Be -1.306 3.021 20.757", "Be -0.653 5.134 20.757", "Be 0.653 2.416 21.713", "Be 1.306 4.528 21.713"]}}, "free_path": {"highest_energy_mJ_per_m2": {"r2SCAN": 1932, "PBEsol": 1850, "RPBE": 1714, "LDA": 1958}, "its_share_of_the_vector": 0.71, "curve_r2SCAN": {"share_of_the_vector": [0.062, 0.125, 0.188, 0.312, 0.375, 0.438, 0.5, 0.562, 0.625, 0.688, 0.71, 0.75, 0.812, 0.875, 0.938], "energy_mJ_per_m2": [315, 977, 1364, 1433, 1297, 1041, 814, 789, 1122, 1650, 1915, 1932, 1861, 1508, 915, 293], "restoring_stress_GPa": [21.76, 22.29, 7.83, -1.92, -7.94, -10.14, -5.94, 5.28, 19.1, 16.09, 4.12, -0.24, -7.85, -18.73, -24.84, -19.84], "expansion_along_the_normal_ang": [0.02, 0.11, 0.19, 0.23, 0.24, 0.2, 0.14, 0.08, 0.08, 0.23, 0.21, 0.14, 0.05], "move_to_the_side_ang": [0.01, 0.02, 0.01, 0.0, 0.0, -0.01, -0.01, -0.01, -0.01, 0.0, 0.01, 0.0, 0.01, -0.01, 0.0, 0.01], "shortest_distance_across_the_plane_ang": ["Be–Be 2.16", "Be–Be 2.16", "Be–Be 2.18", "Be–Be 2.20", "Be–Be 2.20", "Be–Be 2.16", "Be–Be 2.09", "Be–Be 2.05", "Be–Be 2.02", "Be–Be 2.02", "Be–Be 2.06", "Be–Be 2.07", "Be–Be 2.08", "Be–Be 2.09", "Be–Be 2.09", "Be–Be 2.12"]}, "at_the_highest_point_r2SCAN": {"on_the_coarser_mesh_mJ_per_m2": 1898, "nearest_inequivalent_atoms": [{"element": "Be", "height_ang": -3.45, "neighbours_ang": "1 Be at 2.198, 2 Be at 2.210, 3 Be at 2.215, 1 Be at 2.246, 2 Be at 2.259, 2 Be at 2.265, 1 Be at 2.269"}, {"element": "Be", "height_ang": -2.52, "neighbours_ang": "1 Be at 2.131, 2 Be at 2.198, 2 Be at 2.211, 1 Be at 2.221, 1 Be at 2.237, 2 Be at 2.247, 1 Be at 2.255, 1 Be at 2.260, 1 Be at 2.292"}, {"element": "Be", "height_ang": -1.54, "neighbours_ang": "1 Be at 2.138, 2 Be at 2.198, 1 Be at 2.212, 1 Be at 2.237, 1 Be at 2.255, 1 Be at 2.267, 1 Be at 2.272, 1 Be at 2.281, 1 Be at 2.292, 1 Be at 2.322"}, {"element": "Be", "height_ang": -0.66, "neighbours_ang": "1 Be at 2.067, 1 Be at 2.132, 1 Be at 2.138, 2 Be at 2.150, 1 Be at 2.221, 1 Be at 2.272, 1 Be at 2.282, 1 Be at 2.322"}, {"element": "Be", "height_ang": 0.66, "neighbours_ang": "1 Be at 2.069, 1 Be at 2.133, 1 Be at 2.138, 2 Be at 2.149, 1 Be at 2.223, 1 Be at 2.273, 1 Be at 2.280, 1 Be at 2.323"}, {"element": "Be", "height_ang": 1.54, "neighbours_ang": "1 Be at 2.138, 2 Be at 2.198, 1 Be at 2.212, 1 Be at 2.238, 1 Be at 2.254, 1 Be at 2.267, 1 Be at 2.273, 1 Be at 2.282, 1 Be at 2.293, 1 Be at 2.323"}], "cell_ang": [[3.917, 0.0, 0.0], [0.0, 4.226, 0.0], [1.962, 1.757, 22.205]], "atoms_ang": ["Be 0.645 0.149 0.472", "Be 1.297 2.261 0.472", "Be 2.604 3.769 1.428", "Be 3.255 1.656 1.428", "Be 0.645 3.164 2.384", "Be 1.297 1.051 2.384", "Be 2.605 2.559 3.339", "Be 3.255 0.446 3.339", "Be 0.645 1.953 4.297", "Be 1.297 4.066 4.297", "Be 2.603 1.348 5.251", "Be 3.257 3.461 5.250", "Be 0.645 0.743 6.204", "Be 1.297 2.856 6.203", "Be 2.597 4.363 7.163", "Be 3.263 2.250 7.163", "Be 4.563 3.758 8.097", "Be 1.297 1.645 8.096", "Be 2.626 3.153 9.079", "Be 3.234 1.040 9.079", "Be 4.690 2.548 9.955", "Be 1.170 4.660 9.956", "Be 2.734 4.943 11.280", "Be 3.129 2.830 11.280", "Be 4.587 4.337 12.158", "Be 1.276 2.225 12.157", "Be 2.606 3.732 13.140", "Be 3.257 1.619 13.140", "Be 4.558 3.127 14.074", "Be 1.306 5.240 14.074", "Be 2.606 2.522 15.034", "Be 3.258 4.635 15.033", "Be 4.564 1.916 15.986", "Be 5.218 4.029 15.986", "Be 2.607 5.537 16.940", "Be 3.258 3.424 16.940", "Be 4.566 4.932 17.898", "Be 5.216 2.819 17.898", "Be 2.606 4.326 18.853", "Be 3.259 2.214 18.853", "Be 4.566 3.721 19.809", "Be 5.217 1.608 19.809", "Be 2.607 3.116 20.765", "Be 3.259 5.229 20.765", "Be 4.566 2.511 21.721", "Be 5.217 4.624 21.721"]}}, "perfect_crystal_r2SCAN": {"space_group": "P6_3/mmc (194)", "unstrained_cell_to_which_the_indices_refer": {"a_ang": 2.262, "b_ang": 2.262, "c_ang": 3.57, "alpha": 90.0, "beta": 90.0, "gamma": 120.0}, "bulk_modulus_at_fixed_shape_and_sites_GPa": 125, "atoms": [{"element": "Be", "neighbours_ang": "6 Be at 2.211, 6 Be at 2.262"}]}, "run_times": ["r²SCAN relaxation of the perfect crystal, in the DFT code (2 atoms): 10 s on 8 vCPUs (AMD EPYC).", "a search of paths of slip on the learned potential PET-MAD (28 atoms): 44 s on 16 vCPUs (AMD EPYC).", "r²SCAN single points of the perfect crystal, in the DFT code (46 atoms): 101 s on 8 vCPUs (Intel Xeon).", "r²SCAN relaxations and single points along a slip, in the DFT code, 31 runs (46 atoms): 53 to 430 s each on 16 vCPUs (AMD EPYC, Intel Xeon, Intel Xeon 6975P-C).", "PBEsol search for the perfect crystal's volume, in the DFT code (2 atoms): 5 s on 8 vCPUs (AMD EPYC).", "PBEsol single points on r²SCAN's structures, in the DFT code (46 atoms): 61 s on 16 vCPUs (AMD EPYC).", "RPBE search for the perfect crystal's volume, in the DFT code (2 atoms): 5 s on 8 vCPUs (AMD EPYC).", "RPBE single points on r²SCAN's structures, in the DFT code (46 atoms): 76 s on 16 vCPUs (Intel Xeon 6975P-C).", "LDA search for the perfect crystal's volume, in the DFT code (2 atoms): 4 s on 8 vCPUs (AMD EPYC).", "LDA single points on r²SCAN's structures, in the DFT code (46 atoms): 65 s on 16 vCPUs (Intel Xeon)."]}